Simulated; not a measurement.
{"title": "Bi (adatom) + Ge (top layer) → Bi (top layer) + Ge (adatom), on Si(001)-2×1, with its top layer of Ge", "sort": "incorporation of an adatom", "process": "epitaxy on Si from the vapour, or its doping, pretreatment or contamination", "equation": "Bi (adatom) + Ge (top layer) → Bi (top layer) + Ge (adatom)", "surface": "Si(001)-2×1, with its top layer of Ge: rows of dimers, eight to a cell. It is clean.", "series": [{"series": "incorporation of an adatom, as the dopant changes (crystal: Si; face: (001)-2×1; cover: none; top layers: with its top layer of Ge)", "what_changes": "the dopant", "here": "Bi"}, {"series": "incorporation of an adatom, as the top layers change (dopant: Bi; crystal: Si; face: (001)-2×1; cover: none)", "what_changes": "the top layers", "here": "with its top layer of Ge"}], "method": {"slab": "The slab has 7 atomic layers, and was built at the bulk's r²SCAN+rVV10 lattice constants. Its lowest two layers are held, as is the underside's ending of H. The top's reconstruction and cover were chosen, and weren't tested against others. For this record DFT relaxed all but the 64 held atoms of the slab's 145 (BiGe₁₆Si₉₆H₃₂), in a periodic cell of 15.37 by 15.37 Å at 90° (2.36 nm²) that is 25 Å high. Any DFT that went into making the slab beforehand, as for its lattice constants, was done in our DFT code, another plane-wave PAW code.", "dft": "Plane-wave PAW DFT in VASP 6.6.1, with a cutoff of 500 eV, the single k-point (0.25, 0.25), Gaussian smearing of 0.02 eV and a dipole correction. The PAW datasets are VASP's Bi_d_GW, Ge_d, H_GW and Si, whose projectors are applied in real space on slabs. Structures were converged on r²SCAN+rVV10's own forces, to 0.03 eV/Å unless a doubt says otherwise, by our optimiser, in which a learned potential only chooses the next point. Each energy is then a single point from a fresh start, with its total moment held at a whole number. Where a closed shell on a slab had orbitals that polarise easily, or a narrow gap, a start with opposed moments was tried too, and a triplet if that won, if the gap was narrow or, in r²SCAN+rVV10, if one atom had filled and empty levels close together. A molecule with a small gap was tried at other total moments. Other methods began from r²SCAN+rVV10's moments, and on a slab kept an open shell's total. The lowest state is given, and that search can miss a lower one. The values in HSE06-D3(BJ), rev-vdW-DF2 and RPBE are such single points on r²SCAN+rVV10's structures, and not those methods' own minima or saddles. RPBE has no dispersion term, so can put a state that dispersion binds, as it does a large adsorbed molecule, far too high. Short launches in RPBE start each run, seed its spins, and print the charges of r²SCAN+rVV10's orbitals, which they then hold still. Their energies and forces, of which VASP can warn, aren't used.", "search": "Where a state's sites or forms were searched, that was done with the potential PET-MAD (PET-MAD-S 1.6, learned from r²SCAN without spin), with D3(BJ) added. DFT relaxed the lowest few, and its lowest is given, passing over any that were seen to have split or swapped atoms. A lower form may exist."}, "known_errors": ["This sort of energy hasn't been checked against measurements. These checks, and any counts of repeated searches, are from calculations in our DFT code, another code. On our DFT code's structures for 81 cases, VASP's barriers and energies differed from that code's by a mean 0.016 eV in r²SCAN+rVV10 (1.4% of their mean size), by 0.009 eV or less in HSE06-D3(BJ) and RPBE (under 1%), and by 0.031 eV in rev-vdW-DF2 (3%). In the 38 quickest of 64 cases that were repeated whole, r²SCAN+rVV10's values differed by a median 0.013 eV (1%). But three of those searches ended with another path or site, and had values up to fourfold, or 1.5 eV, apart.", "In our DFT code, a finer k-mesh moved barriers and reaction energies by under 0.01 eV on average (under 1%), and by 0.17 eV at most.", "Energies are electronic ones, extrapolated to no smearing, with no zero-point, thermal or entropy terms and no spin–orbit coupling. They hold for this slab and coverage, and the slab's size wasn't varied for this case."], "values": [{"quantity": "incorporation energy", "definition": "The change in energy as an adatom of Bi and one Ge atom of the top layer swap roles, which is negative where that is favoured. Each adatom is in the lowest place that was found near the site, other than those in which it enters the lattice, which can be lower. No path between the two was calculated.", "eV": {"r²SCAN+rVV10": -0.24, "HSE06-D3(BJ)": -0.22, "rev-vdW-DF2": -0.29, "RPBE": -0.28}, "agreement": "The slab's 3 methods with dispersion agree on the sign, and span 0.07 eV, or 29% of r²SCAN+rVV10's value. RPBE, without dispersion, has the same sign as r²SCAN+rVV10."}], "notes": ["HSE06-D3(BJ)'s exact exchange is on VASP's coarser grid (PRECFOCK = Fast). "], "states": {"about": "All of these are r²SCAN+rVV10's, unless a key names another method. An atom's number is its place in the cell, and a bonded neighbour is any atom within about 1.3 times the sum of the covalent radii, which at a saddle can be a mere contact. An atom's moment is that within its Voronoi cell. A slab's gap and edges are those of the whole thin slab at its k-points, surface states and underside included, so they aren't the material's own. Those points omit Γ, so they can overstate even the slab's gap, and serve only to compare states. The dipole is the whole cell's, and is positive where its positive end is on top. Bader's charges are left out where their basins were doubtful, and on a slab with covalent bonds between like atoms, where their signs can mislead. Hirshfeld's are on another scale, and are usually several times smaller. ", "each": [{"state": "Bi as an adatom", "formula": "BiGe₁₆Si₉₆H₃₂", "forms_relaxed_by_dft": 6, "bonded_neighbours_Å": {"Bi145": "Si22 2.73, Ge10 2.74, Ge6 2.75", "Ge11": "Si27 2.37, Si23 2.37, Ge12 2.52"}, "hirshfeld_charges_e": {"Bi145": 0.18, "Ge11": 0.1}, "moments_muB": {"cell": 1.0, "Ge9": 0.57}, "gap_eV": {"r²SCAN+rVV10": 0.6, "HSE06-D3(BJ)": 0.95}, "band_edges_from_the_vacuum_eV": {"r²SCAN+rVV10": {"highest_filled": -4.96, "lowest_empty": -4.35}, "HSE06-D3(BJ)": {"highest_filled": -5.06, "lowest_empty": -4.12}}, "dipole_e_Å": 0.08, "positions_Å": "Ge6 2.92 3.87 14.93; Ge10 3.01 7.64 15.01; Ge11 8.61 7.69 14.59; Ge12 10.99 7.68 15.39; Si22 3.81 5.78 13.56; Si23 7.74 5.64 13.76; Si27 7.76 9.75 13.78; Bi145 4.53 5.71 16.20"}, {"state": "Bi in the top layer, and the Ge atom that it displaced as an adatom nearby", "formula": "BiGe₁₆Si₉₆H₃₂", "forms_relaxed_by_dft": 8, "bonded_neighbours_Å": {"Ge145": "Ge12 2.50, Ge16 2.51, Si28 2.56", "Bi11": "Si27 2.68, Si23 2.68, Ge12 2.80"}, "hirshfeld_charges_e": {"Ge145": 0.08, "Bi11": 0.13}, "moments_muB": {"cell": 1.0, "Ge145": 0.44}, "gap_eV": {"r²SCAN+rVV10": 0.55, "HSE06-D3(BJ)": 0.83}, "band_edges_from_the_vacuum_eV": {"r²SCAN+rVV10": {"highest_filled": -5.17, "lowest_empty": -4.63}, "HSE06-D3(BJ)": {"highest_filled": -5.27, "lowest_empty": -4.44}}, "dipole_e_Å": 0.0, "positions_Å": "Bi11 8.06 7.71 15.50; Ge12 10.82 7.76 15.03; Ge16 10.65 11.49 14.91; Si23 7.78 5.66 13.79; Si27 7.72 9.75 13.80; Si28 11.45 9.60 13.55; Ge145 12.01 9.71 16.04"}]}, "run_times": ["relaxations with the learned potential PET-MAD and D3(BJ), 2 runs (145 atoms): 273 to 524 s each on 8 vCPUs (AMD EPYC).", "r²SCAN+rVV10 relaxation in VASP, with the learned potential PET-MAD choosing the steps, 14 runs (145 atoms): 2,492 to 14,161 s each on 32 vCPUs (AMD EPYC, Intel Xeon).", "r²SCAN+rVV10 single point in VASP, after a rough start in RPBE, 14 runs (145 atoms): 1,890 to 4,456 s each on 32 vCPUs (AMD EPYC, Intel Xeon).", "rev-vdW-DF2 single point in VASP, after a rough start in RPBE, 2 runs (145 atoms): 798 to 835 s each on 32 vCPUs (Intel Xeon).", "RPBE single point in VASP, after a rough start in RPBE, 2 runs (145 atoms): 632 to 649 s each on 32 vCPUs (AMD EPYC).", "HSE06-D3(BJ) single point in VASP, after a rough start in RPBE, 2 runs (145 atoms): 4,368 to 5,124 s each on 32 vCPUs (AMD EPYC)."]}